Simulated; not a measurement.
{"material": "Fm-3m NdN(100) on Amm2 BaTiO₃(100)", "family": "junctions of semiconductors and insulators", "design": {"substrate": "BaTiO3 Amm2", "film": "NdN", "fit": 1}, "method": "One abrupt interface between two stoichiometric slabs in vacuum, at 0 K, with the film strained to the substrate. Indices are on the axes of each space group's standard setting. Each crystal was relaxed beforehand in r²SCAN+rVV10 in VASP. The learned potential PET-MAD ranked its faces and endings, and with D3 chose the arrangement, and but for magnetic metals and some other magnets set the film's thinning and inner displacements and each slab's far face, which DFT holds as they are. r²SCAN+rVV10 in our DFT code (PAW, 480 eV, dipole correction) relaxed up to 6 Å on each side of the interface, and the same atoms of each slab alone, for up to three pairs of endings. The values are those of the pair with the highest work of separation less the cost of its two cuts, which is the potential's less what the bare slabs gain in DFT. Band edges are those of the unstrained bulk crystals in HSE06, plus any spin–orbit shift from r²SCAN in VASP, lined up by the atoms' potentials in each slab's middle, and followed to the interface along any field there.", "check_against_measurements": {"summary": "The valence offsets were compared with published measurements on 103 pairs, whatever face was measured, and the conduction offsets on 40, many of them derived from measured gaps. They were 0.91 and 0.93 eV off (root mean square). Half of the valence offsets were within 0.38 eV, but 19 missed by over 1 eV, and the worst by 3.9 eV. Sorted afterwards, those with a face that is said to be made neutral by a partly filled plane, or with a warning of a field, did no better than predicting no change, and those with a gap of over 6 eV were about 1.2 eV off. The work and the dipole are unchecked. About a fifth of the library was added after this comparison: most of its magnets, ordered alloys and semimetals, every crystal of over 24 atoms, and those with Pr, Nd or a noble gas.", "properties": {"valence offset": {"bar": "missed, with a mean error in a change of 0.92 eV, against a bar of 0.35 and 1.76 for predicting no change", "least_change_taken_as_resolved": "0.95 eV"}, "conduction offset": {"bar": "missed, with a mean error in a change of 0.70 eV, against a bar of 0.35 and 1.42 for predicting no change", "least_change_taken_as_resolved": "0.95 eV"}}}, "warnings": ["The 4f electrons of Nd are held in the core, as for a trivalent atom, by pslibrary's PAW files with an added f projector that was set by agreement with VASP.", "In real NdN, 4f levels can lie inside this gap, which may then be narrower, and neither code has them.", "Nothing tests how far the two crystals would react in time, or whether this interface could be grown. Other faces, endings or oxygen contents can give very different values."], "caution": "Some of these results are doubtful; see the notes after them.", "substrate": {"formula": "BaTiO3", "space_group": "Amm2", "lattice_lengths_A": [3.972, 5.668, 5.683], "face": "(100)", "cells_in_the_ending": 1, "outer_planes_before_relaxing": "TiO₂, BaO at 2.0 Å", "on_the_relaxed_bare_face": "each element's outermost atom lies at a depth of 0.0 Å for O, 0.1 Å for Ti and 1.9 Å for Ba", "hse06_gap_eV": 3.52, "r2scan_rvv10_gap_without_spin_orbit_coupling_eV": 2.44, "spin_orbit_coupling_included": true, "bare_ionisation_energy_eV": 7.5, "bare_electron_affinity_eV": 3.99}, "film": {"formula": "NdN", "space_group": "Fm-3m", "lattice_lengths_A": [5.144, 5.144, 5.144], "face": "(100)", "cells_in_the_ending": 1, "outer_planes_before_relaxing": "NdN, NdN at 2.6 Å", "on_the_relaxed_bare_face": "each element's outermost atom lies at a depth of 0.0 Å for Nd and 0.1 Å for N", "note": "The lattice lengths are the unstrained crystal's, and the bare levels the strained film's.", "hse06_gap_eV": 0.5, "r2scan_rvv10_gap_without_spin_orbit_coupling_eV": 0.09, "spin_orbit_coupling_included": true, "bare_ionisation_energy_eV": 3.35, "bare_electron_affinity_eV": 2.86}, "fit": "5 cells of NdN(100) on 4 of BaTiO₃(100), with [031] along [011], in 64.4 Å² and 190 atoms; the film is strained by −1.2% and −1.5% in the plane and +0.9% along its normal", "values": {"valence_offset_eV": 2.18, "conduction_offset_eV": -0.84, "work_of_separation_J_per_m2": 1.46, "shortest_distance_across_A": 1.88, "interface_dipole_eV": -1.97, "alignment": "straddling (type I), with the lower conduction edge in NdN and the higher valence edge in NdN"}, "standard_errors": {}, "definitions": {"valence_offset_eV": "The film's valence edge less the substrate's.", "conduction_offset_eV": "The film's conduction edge less the substrate's.", "work_of_separation_J_per_m2": "The energy to part the interface into two relaxed slabs, with the film still strained.", "shortest_distance_across_A": "The shortest distance between an atom of the substrate and one of the film.", "interface_dipole_eV": "How far joining raises the film's levels against the substrate's, from where a common vacuum level puts them."}, "search": ["the learned potential PET-MAD, with D3's dispersion, relaxed 32 placings of 2 pairs of endings, and has a work of separation of 1.66 J/m² for this one", "BaTiO₃ ends, before relaxing and in one cell of its face, in TiO₂, BaO at 2.0 Å", "NdN ends, before relaxing and in one cell of its face, in NdN, NdN at 2.6 Å", "the potential has no spin, and was given La in place of Nd"], "other_endings": ["in the same DFT with BaTiO₃ ending in BaO, TiO₂ at 2.0 Å, which ranks 0.96 J/m² behind: valence offset +1.86 eV, conduction offset −1.16 eV, dipole +1.30 eV and work of separation 0.50 J/m², with a bare ionisation energy of 3.91 eV for BaTiO₃ and Nd–O nearest across (its joined cell's furthest atom, of Nd, moved 0.31 Å)"], "bonding": "shortest distance across 1.88 Å (N–Ti, the film's atom first); contacts within 1.17 times their covalent radii and 0.7 Å of both atoms' shortest: N–Ti 3.1 per nm² at 1.88–1.90 Å, Nd–O 14.0 per nm² at 2.42–2.94 Å, Nd–Ti 3.1 per nm² at 3.08–3.15 Å", "structure": {"cell_A": [[8.027, 0.0, 0.0], [0.021, 8.027, 0.0], [0.0, 0.0, 56.0]], "symbols": "Ba O Ti O O Ba O Ti O O Ba O Ti O O Ba O Ti O O Ba O Ti O O Ba O Ti O O Ba O Ti O O Ba O Ti O O Ba O Ti O O Ba O Ti O O Ba O Ti O O Ba O Ti O O Ba O Ti O O Ba O Ti O O Ba O Ti O O Ba O Ti O O Ba O Ti O O Ba O Ti O O Ba O Ti O O Ba O Ti O O Nd N Nd N Nd N Nd N Nd N Nd N Nd N Nd N Nd N Nd N Nd N Nd N Nd N Nd N Nd N Nd N Nd N Nd N Nd N Nd N Nd N Nd N Nd N Nd N Nd N Nd N Nd N Nd N Nd N Nd N Nd N Nd N Nd N Nd N Nd N Nd N Nd N Nd N Nd N Nd N Nd N Nd N Nd N Nd N Nd N", "substrate_atoms": 100, "positions_from_the_learned_potential_A": [[0.03, 8.02, 7.29], [2.07, 2.06, 7.24], [1.98, 1.97, 9.13], [2.05, 0.07, 9.15], [0.07, 2.05, 9.15], [0.01, 0.0, 11.19], [2.07, 2.06, 11.18], [1.97, 1.97, 13.15], [2.06, 0.08, 13.15], [0.09, 2.06, 13.15], [0.01, 0.01, 15.13], [2.07, 2.06, 15.13], [1.97, 1.97, 17.12], [2.06, 0.08, 17.12], [0.09, 2.06, 17.12], [0.01, 0.01, 19.11], [2.07, 2.06, 19.11], [2.0, 1.96, 21.13], [2.08, 0.08, 21.12], [0.11, 2.05, 21.1], [0.02, 0.11, 23.07], [2.13, 2.11, 23.06], [2.21, 2.41, 25.4], [2.0, 7.98, 25.31], [0.19, 2.13, 25.13], [0.02, 4.01, 7.29], [2.08, 6.08, 7.24], [1.99, 5.99, 9.13], [2.06, 4.08, 9.15], [0.08, 6.06, 9.15], [0.02, 4.02, 11.19], [2.08, 6.08, 11.18], [1.98, 5.98, 13.15], [2.07, 4.09, 13.15], [0.1, 6.07, 13.15], [0.02, 4.02, 15.13], [2.08, 6.08, 15.13], [1.98, 5.98, 17.12], [2.07, 4.09, 17.12], [0.1, 6.07, 17.12], [0.02, 4.02, 19.11], [2.08, 6.08, 19.11], [1.97, 5.99, 21.01], [2.09, 4.15, 21.11], [0.12, 6.09, 21.11], [0.03, 3.94, 23.05], [2.04, 6.15, 23.1], [1.79, 6.19, 24.88], [2.09, 4.29, 25.19], [8.0, 5.99, 25.08], [4.04, 8.02, 7.29], [6.08, 2.06, 7.24], [6.0, 1.97, 9.13], [6.06, 0.07, 9.15], [4.08, 2.05, 9.15], [4.02, 0.0, 11.19], [6.08, 2.06, 11.18], [5.98, 1.97, 13.15], [6.07, 0.08, 13.15], [4.1, 2.06, 13.15], [4.02, 0.01, 15.13], [6.08, 2.06, 15.13], [5.98, 1.97, 17.12], [6.07, 0.08, 17.12], [4.1, 2.06, 17.12], [4.02, 0.01, 19.11], [6.08, 2.06, 19.11], [5.98, 1.94, 21.13], [6.07, 0.05, 21.1], [4.11, 2.05, 21.1], [4.02, 0.13, 23.25], [6.1, 2.0, 23.05], [6.35, 1.76, 25.38], [6.18, 7.94, 25.18], [4.11, 2.1, 25.36], [4.03, 4.01, 7.29], [6.09, 6.08, 7.24], [6.01, 5.99, 9.13], [6.07, 4.08, 9.15], [4.09, 6.06, 9.15], [4.03, 4.02, 11.19], [6.09, 6.08, 11.18], [5.99, 5.98, 13.15], [6.08, 4.09, 13.15], [4.11, 6.07, 13.15], [4.03, 4.02, 15.13], [6.09, 6.08, 15.13], [5.99, 5.98, 17.12], [6.08, 4.09, 17.12], [4.11, 6.07, 17.12], [4.03, 4.02, 19.11], [6.09, 6.08, 19.11], [5.96, 5.99, 21.01], [6.08, 4.12, 21.1], [4.11, 6.08, 21.11], [4.06, 3.96, 23.11], [6.03, 6.04, 23.07], [5.95, 5.87, 24.85], [6.21, 4.04, 25.13], [4.14, 6.04, 25.21], [1.34, 0.61, 48.76], [0.55, 6.22, 48.62], [0.55, 6.22, 46.13], [1.34, 0.61, 46.24], [1.33, 0.61, 43.45], [0.55, 6.23, 43.45], [0.55, 6.23, 40.85], [1.33, 0.61, 40.85], [1.33, 0.61, 38.25], [0.55, 6.23, 38.25], [0.55, 6.23, 35.66], [1.33, 0.61, 35.66], [1.33, 0.61, 33.06], [0.55, 6.23, 33.06], [0.57, 6.15, 30.31], [1.28, 0.62, 30.26], [1.24, 0.36, 27.6], [0.89, 6.05, 27.91], [2.95, 5.42, 48.76], [2.15, 3.01, 48.62], [2.14, 3.01, 46.13], [2.96, 5.43, 46.24], [2.95, 5.42, 43.45], [2.14, 3.02, 43.45], [2.14, 3.02, 40.85], [2.95, 5.42, 40.85], [2.95, 5.42, 38.25], [2.14, 3.02, 38.25], [2.14, 3.02, 35.66], [2.95, 5.42, 35.66], [2.95, 5.42, 33.06], [2.14, 3.02, 33.06], [2.09, 3.02, 30.39], [2.99, 5.34, 30.46], [3.2, 5.42, 27.51], [2.07, 2.64, 27.26], [6.17, 7.03, 48.76], [5.36, 4.62, 48.62], [5.36, 4.62, 46.13], [6.17, 7.03, 46.24], [6.17, 7.03, 43.45], [5.36, 4.62, 43.45], [5.36, 4.62, 40.85], [6.17, 7.03, 40.85], [6.17, 7.03, 38.25], [5.36, 4.62, 38.25], [5.36, 4.62, 35.66], [6.17, 7.03, 35.66], [6.17, 7.03, 33.06], [5.36, 4.62, 33.06], [5.4, 4.65, 30.37], [6.2, 7.12, 30.33], [6.06, 7.19, 27.76], [5.53, 4.86, 27.97], [7.77, 3.82, 48.76], [6.96, 1.41, 48.62], [6.96, 1.41, 46.13], [7.77, 3.82, 46.24], [7.76, 3.82, 43.45], [6.95, 1.41, 43.45], [6.95, 1.41, 40.85], [7.76, 3.82, 40.85], [7.76, 3.82, 38.25], [6.95, 1.41, 38.25], [6.95, 1.41, 35.66], [7.76, 3.82, 35.66], [7.76, 3.82, 33.06], [6.95, 1.41, 33.06], [6.95, 1.45, 30.45], [7.8, 3.76, 30.59], [7.77, 4.07, 27.05], [6.61, 1.69, 27.24], [4.55, 2.21, 48.76], [3.77, 7.83, 48.62], [3.76, 7.83, 46.13], [4.55, 2.22, 46.24], [4.55, 2.21, 43.45], [3.76, 7.83, 43.45], [3.76, 7.83, 40.85], [4.55, 2.21, 40.85], [4.55, 2.21, 38.25], [3.76, 7.83, 38.25], [3.76, 7.83, 35.66], [4.55, 2.21, 35.66], [4.55, 2.21, 33.06], [3.76, 7.83, 33.06], [3.7, 7.8, 30.43], [4.53, 2.22, 30.4], [4.39, 2.24, 27.85], [3.78, 7.8, 28.04]], "relaxed_positions_A": [[0.03, 8.02, 7.29], [2.07, 2.06, 7.24], [1.98, 1.97, 9.13], [2.05, 0.07, 9.15], [0.07, 2.05, 9.15], [0.01, 0.0, 11.19], [2.07, 2.06, 11.18], [1.97, 1.97, 13.15], [2.06, 0.08, 13.15], [0.09, 2.06, 13.15], [0.01, 0.01, 15.13], [2.07, 2.06, 15.13], [1.97, 1.97, 17.12], [2.06, 0.08, 17.12], [0.09, 2.06, 17.12], [0.01, 0.01, 19.11], [2.07, 2.06, 19.11], [2.0, 1.95, 21.15], [2.07, 0.07, 21.12], [0.1, 2.04, 21.09], [0.0, 0.1, 23.08], [2.12, 2.11, 23.04], [2.22, 2.46, 25.47], [1.98, 7.98, 25.29], [0.22, 2.14, 25.17], [0.02, 4.01, 7.29], [2.08, 6.08, 7.24], [1.99, 5.99, 9.13], [2.06, 4.08, 9.15], [0.08, 6.06, 9.15], [0.02, 4.02, 11.19], [2.08, 6.08, 11.18], [1.98, 5.98, 13.15], [2.07, 4.09, 13.15], [0.1, 6.07, 13.15], [0.02, 4.02, 15.13], [2.08, 6.08, 15.13], [1.98, 5.98, 17.12], [2.07, 4.09, 17.12], [0.1, 6.07, 17.12], [0.02, 4.02, 19.11], [2.08, 6.08, 19.11], [1.97, 6.0, 21.04], [2.08, 4.14, 21.11], [0.11, 6.08, 21.12], [0.02, 3.94, 23.05], [2.03, 6.14, 23.12], [1.76, 6.19, 24.91], [2.07, 4.29, 25.21], [7.97, 5.94, 25.08], [4.04, 8.02, 7.29], [6.08, 2.06, 7.24], [6.0, 1.97, 9.13], [6.06, 0.07, 9.15], [4.08, 2.05, 9.15], [4.02, 0.0, 11.19], [6.08, 2.06, 11.18], [5.98, 1.97, 13.15], [6.07, 0.08, 13.15], [4.1, 2.06, 13.15], [4.02, 0.01, 15.13], [6.08, 2.06, 15.13], [5.98, 1.97, 17.12], [6.07, 0.08, 17.12], [4.1, 2.06, 17.12], [4.02, 0.01, 19.11], [6.08, 2.06, 19.11], [5.98, 1.93, 21.14], [6.07, 0.04, 21.1], [4.11, 2.05, 21.09], [4.01, 0.12, 23.3], [6.1, 1.99, 23.03], [6.41, 1.76, 25.43], [6.19, 7.94, 25.22], [4.09, 2.12, 25.36], [4.03, 4.01, 7.29], [6.09, 6.08, 7.24], [6.01, 5.99, 9.13], [6.07, 4.08, 9.15], [4.09, 6.06, 9.15], [4.03, 4.02, 11.19], [6.09, 6.08, 11.18], [5.99, 5.98, 13.15], [6.08, 4.09, 13.15], [4.11, 6.07, 13.15], [4.03, 4.02, 15.13], [6.09, 6.08, 15.13], [5.99, 5.98, 17.12], [6.08, 4.09, 17.12], [4.11, 6.07, 17.12], [4.03, 4.02, 19.11], [6.09, 6.08, 19.11], [5.95, 5.99, 21.04], [6.07, 4.12, 21.11], [4.1, 6.08, 21.11], [4.05, 3.95, 23.12], [6.01, 6.02, 23.1], [5.94, 5.83, 24.89], [6.21, 3.98, 25.13], [4.12, 6.01, 25.21], [1.39, 0.63, 48.53], [0.6, 6.25, 48.4], [0.6, 6.25, 45.9], [1.39, 0.63, 46.02], [1.38, 0.63, 43.22], [0.6, 6.25, 43.22], [0.6, 6.25, 40.63], [1.38, 0.63, 40.63], [1.38, 0.63, 38.03], [0.6, 6.25, 38.03], [0.6, 6.25, 35.43], [1.38, 0.63, 35.43], [1.38, 0.63, 32.84], [0.6, 6.25, 32.84], [0.6, 6.17, 30.19], [1.34, 0.63, 30.19], [1.37, 0.38, 27.6], [0.91, 6.12, 27.79], [3.0, 5.44, 48.53], [2.2, 3.03, 48.4], [2.19, 3.03, 45.9], [3.01, 5.45, 46.02], [3.0, 5.45, 43.22], [2.19, 3.04, 43.22], [2.19, 3.04, 40.63], [3.0, 5.45, 40.63], [3.0, 5.45, 38.03], [2.19, 3.04, 38.03], [2.19, 3.04, 35.43], [3.0, 5.45, 35.43], [3.0, 5.45, 32.84], [2.19, 3.04, 32.84], [2.13, 3.04, 30.27], [3.05, 5.37, 30.26], [3.23, 5.47, 27.51], [2.12, 2.72, 27.34], [6.22, 7.05, 48.53], [5.41, 4.64, 48.4], [5.41, 4.64, 45.9], [6.22, 7.05, 46.02], [6.22, 7.05, 43.22], [5.41, 4.64, 43.22], [5.41, 4.64, 40.63], [6.22, 7.05, 40.63], [6.22, 7.05, 38.03], [5.41, 4.64, 38.03], [5.41, 4.64, 35.43], [6.22, 7.05, 35.43], [6.22, 7.05, 32.84], [5.41, 4.64, 32.84], [5.44, 4.65, 30.22], [6.25, 7.13, 30.23], [6.12, 7.22, 27.72], [5.6, 4.93, 27.84], [7.82, 3.84, 48.53], [7.01, 1.43, 48.4], [7.01, 1.43, 45.9], [7.82, 3.84, 46.02], [7.81, 3.84, 43.22], [7.0, 1.43, 43.22], [7.0, 1.43, 40.63], [7.81, 3.84, 40.63], [7.81, 3.84, 38.03], [7.0, 1.43, 38.03], [7.0, 1.43, 35.43], [7.81, 3.84, 35.43], [7.81, 3.84, 32.84], [7.0, 1.43, 32.84], [7.01, 1.47, 30.31], [7.85, 3.8, 30.39], [7.81, 4.08, 27.04], [6.68, 1.68, 27.29], [4.6, 2.23, 48.53], [3.82, 7.85, 48.4], [3.81, 7.85, 45.9], [4.6, 2.24, 46.02], [4.6, 2.23, 43.22], [3.81, 7.85, 43.22], [3.81, 7.85, 40.63], [4.6, 2.23, 40.63], [4.6, 2.23, 38.03], [3.81, 7.85, 38.03], [3.81, 7.85, 35.43], [4.6, 2.23, 35.43], [4.6, 2.23, 32.84], [3.81, 7.85, 32.84], [3.78, 7.82, 30.31], [4.59, 2.25, 30.25], [4.43, 2.21, 27.79], [3.81, 7.84, 27.94]], "largest_force_eV_per_A": 0.072}, "notes_on_the_results": {"warnings": ["The crystals have begun to react or mix, and the values include that. These atoms have lost at least half of their shortest bonds to their own crystal, and are bonded to the other: 1 O of BaTiO₃ (from Ti to Nd)."]}, "run_times": ["structure search with the learned potential PET-MAD and D3 (190 atoms): 474 s on 16 vCPUs (AMD EPYC).", "r²SCAN+rVV10 potentials and edges of a bulk crystal in our DFT code, 2 runs (2 to 5 atoms): 6 to 17 s each on 16 vCPUs (Intel Xeon).", "HSE06 band edges of a bulk crystal in our DFT code (5 atoms): 19 s on 16 vCPUs (Intel Xeon).", "HSE06 band edges of a bulk crystal in our DFT code (2 atoms): 11 s on 16 vCPUs (Intel Xeon).", "r²SCAN+rVV10 relaxation of a slab in our DFT code, 5 runs (90 to 190 atoms): 50 to 933 s each on 16 vCPUs (AMD EPYC).", "r²SCAN+rVV10 single point of a slab in our DFT code, 2 runs (190 atoms): 351 to 408 s each on 60 vCPUs (AMD EPYC, Intel Xeon).", "r²SCAN+rVV10 single point of a slab in our DFT code, 3 runs (90 to 100 atoms): 97 to 114 s each on 16 vCPUs (AMD EPYC)."]}